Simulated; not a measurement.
{"formula": "KEuSiSe4", "space_group": "P2_1/m", "property": "orbital make-up of the electronic states", "method": {"name": "r²SCAN+rVV10, with Löwdin's projections of the states", "program": "our DFT code", "known_error": "In our tests on 61 crystals, our DFT code and VASP agreed within 0.05 eV on a centre and 1 point on a share nine times in ten, but another choice of orbitals often changes a share by 10 to 60% of itself, and typically moves a centre by 0.1 eV, or by 0.3 for an early metal's d and 0.7 for a metal's p."}, "notes": ["Our DFT code projects the states on free atoms' orbitals, made orthogonal by Löwdin's method, and our own script averages over energy, so counts and shares are approximate.", "A shell's centre is the mean energy of the middle 80% of its filled states, over all its element's atoms, and its marks are the means around their 10% and 90% points. Its count includes its share of the bonds, so a formally empty shell has one too.", "Energies are from the Fermi level, and states are counted down to −12 eV, or −17 for K 3p, Eu 5d, Si 3p and Se 4p. A shell may have gaps between its marks, so its centre is a mean and needn't be a level. Weight in a distant band can pull a mark far out, and the centre too.", "Densities of states are of both spins, and are converged to about 5%, except beside narrow peaks and in dips. Those at the Fermi level are averaged over about 0.1 eV, so beside a steep edge they take in its tail.", "The empty d shell of K isn't projected on, though those of Ca, Sr and Ba are. So the other atoms' figures take in part of that weight, and can read up to about a fifth higher than they would beside one of those three.", "The rest of the states lies in shells that aren't named, such as most elements' outer s, or in no orbital, as between the atoms. Most metals' empty p shells aren't projected on, so their neighbours' counts and shares take in part of that weight.", "The d shell of Eu is wide enough to take in part of the neighbours' states, so its weight in the filled states and at the Fermi level can be too high.", "These states are calculated without spin–orbit coupling, which would split Eu 4f and Se 4p.", "The remaining notes are on the crystal's structure and ground state.", "r²SCAN can make the volume of a compound of divalent Eu 5% too small."], "caution": "The crystal's structure or ground state is in some doubt; see the notes after the results.", "structure": {"cell": {"a": 7.026, "b": 6.359, "c": 9.038, "beta": 107.05}, "sites": [["K", "2e", 0.2278, 0.25, 0.4372], ["Eu", "2e", 0.2583, 0.25, 0.9449], ["Si", "2e", 0.7296, 0.25, 0.8143], ["Se", "2e", 0.8983, 0.25, 0.0689], ["Se", "2e", 0.9165, 0.25, 0.6529], ["Se", "4f", 0.4934, 0.5098, 0.7656]], "relaxed_in": "r²SCAN+rVV10", "starting_structure": "a guess, made by putting other elements into another crystal's structure, and relaxing or resizing it with learned potentials"}, "values": {"filled_shells": {"K 3p": {"electrons_per_atom": 6.0, "centre_eV": -13.65, "lower_mark_eV": -13.8, "upper_mark_eV": -13.4}, "Eu 5d": {"electrons_per_atom": 1.6, "centre_eV": null, "lower_mark_eV": null, "upper_mark_eV": -1.1}, "Eu 4f": {"electrons_per_atom": 6.7, "centre_eV": -0.59, "lower_mark_eV": -1.0, "upper_mark_eV": -0.3}, "Si 3p": {"electrons_per_atom": 2.3, "centre_eV": null, "lower_mark_eV": null, "upper_mark_eV": -3.1}, "Se 4p": {"electrons_per_atom": 4.6, "centre_eV": -2.38, "lower_mark_eV": -4.9, "upper_mark_eV": -0.9}}, "states_at_the_fermi_level_per_eV_per_atom": 0.62, "mean_states_per_eV_per_atom_in_ranges_from_the_fermi_level": {"−1.5 to 0 eV": 1.2, "−0.3 to 0 eV": 0.47, "0 to 0.3 eV": 0.28, "0 to 1.5 eV": 0.099}, "shares_at_the_fermi_level_percent": {"Eu 4f": 75, "Se 4p": 21, "Eu 5d": 2, "the rest": 2}, "states_at_the_fermi_level_per_eV_per_atom_of_its_element": {"Eu 5d": 0.066, "Eu 4f": 3.29, "Si 3p": 0.016, "Se 4p": 0.23}}, "ground_state": {"method": "r²SCAN+rVV10", "program": "our DFT code", "energy_above_hull_meV_per_atom": 4, "magnetic_order": "antiferromagnetic"}, "notes_on_the_results": {"notes": ["Part of Eu 5d lies far down, among the s bands, which pull its lower mark down to −13.0 eV, and can pull its centre too, which comes out at −4.17 eV, so neither is given as a value.", "Part of Si 3p lies far down, among the s bands, which pull its lower mark down to −12.8 eV, and can pull its centre too, which comes out at −6.20 eV, so neither is given as a value.", "Within 1.5 eV of the Fermi level the density of states, per eV and atom and averaged over about 0.1 eV, is highest (2.04) at −0.45 eV. It stays above half of that from −0.88 to −0.33 eV. Within 1.5 eV of the Fermi level it is lowest (0.000) at the upper end of that range.", "The remaining notes are on the crystal's structure and ground state.", "The crystal's relaxation began in space group P2_1 with 14 atoms in the primitive cell, and ended within 0.03 Å of the higher symmetry of space group P2_1/m.", "r²SCAN puts europium's filled 4f states too high, which often closes a gap. In that functional the crystal's electrons nearly fill whole bands, so the real one may well be a semiconductor.", "r²SCAN+rVV10 can choose the wrong magnetic order in a metal."]}, "run_times": {"this_property": ["Our DFT code, r²SCAN+rVV10 single point with density of states (28 atoms, 72 k-points, 480-point k-mesh for the density of states, spin-polarised): 61 min on 16 vCPUs (Intel Xeon).", "Our DFT code, r²SCAN+rVV10 single point with density of states (28 atoms, 280 k-points, 480-point k-mesh for the density of states, spin-polarised): 64 min on 32 vCPUs (AMD EPYC).", "Our DFT code, r²SCAN+rVV10 single point with density of states, with its SCF unconverged (28 atoms, 280 k-points, 480-point k-mesh for the density of states, spin-polarised): 69 min on 32 vCPUs (Intel Xeon).", "Our DFT code, r²SCAN+rVV10 single point with density of states, out of memory (28 atoms, 280 k-points, 480-point k-mesh for the density of states, spin-polarised): 2 s on 32 vCPUs (AMD EPYC).", "Together these used 87 vCPU-hours."]}}